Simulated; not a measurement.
{"property": "local vibrational modes of a defect", "host": "α-Al₂O₃", "formula": "Al2O3", "defect": "C on a site of Al paired with La on a site of Al", "symbol": "C_Al–La_Al", "charge": "+2", "space_group_of_the_host": "R-3c", "series": ["Local modes of C on a site of Al paired with another defect, in α-Al₂O₃", "Local modes of C_Al–La_Al in α-Al₂O₃, by charge", "Local modes of C_Al–La_Al(+2) across hosts"], "method": "Every value is calculated by DFT, and not measured, in the plane-wave PAW program VASP 6.6.1, and is in the meta-GGA r²SCAN unless it's under another method's name. The cell has 80 sites, on the lattice of r²SCAN in our DFT code, with one mean-value k-point, a cutoff of 500 eV and the PAW files Al, C_GW_new, La_GW and O_GW_new. Its charge has a uniform background, and its forces no correction for that. Each run began with a rough one in PBEsol, from neutral atoms, whose mismatch in charge can set off a BRMIX warning there. The form and spin that it starts from were the lowest at this charge in HSE06, in a search of many sites, shapes and spins in our DFT code, on an earlier build, in which this charge is stable for some Fermi levels. That leaves out states whose carrier spreads into the host's bands. Such a search misses a lower form in about 4% of cases. r²SCAN relaxed that start, and moved the light atom (C#1) by ±0.02 Å along three axes. The other force constants began as the perfect supercell's in r²SCAN, with guessed springs for new bonds. Those that a local mode needs were then calculated, by further moves along it, until at least 95% of it lay along calculated moves. That analysis is by our own code. To compare methods, the screened hybrid HSE06 and the GGAs PBEsol and RPBE were each set to relax the defect in that cell, and to move it there along the highest of those modes, up to three (only the highest of a degenerate set), allowing for a small change in their shape. All keep that one lattice. Each method's own would change its values. There is no dispersion term, spin–orbit coupling, temperature or zero-point expansion of the lattice.", "lab_check": "For modes of heavier atoms, r²SCAN passed a check against 45 measured lines in semiconductors, with none in an oxide. It found no mode for one. Its harmonic values of the rest were 2.0% off on average and 9% at worst, and its changes between defects in one host were 8% off, with the right sign in 269 of the 270 that were over 3%. HSE06 was about 2% off, and PBEsol and RPBE 3 to 4% too low. Over both H and heavier atoms, 45 isotope shifts were 4.6% off. Most of the measured lines were read in abstracts, reviews and tables, and no mode in a gap of the host's bands was among them.", "known_error": "In 95 defects in oxides, nitrides and other crystals with wide gaps, a cell of about twice this size changed local modes by 0.5% on average and 2.6% at most, but for one that relaxed otherwise. A 2×2×2 k-mesh changed those of about 120 defects by 0.2% on average and 3% at most. Harder PAW files at 950 eV changed 115 defects' modes by 0.5% on average and 7% at most. Moving every atom changed three defects' by at most 0.2%. A mode near a band's edge can count as local in one cell and not in another, and one can be missed if it's weakly localised, above all in a gap, or if it lies mostly on a displaced neighbour. Under 1,000 cm⁻¹ HSE06's values, which come from its forces, are now and then rough. ", "definitions": "A local mode here lies outside the perfect crystal's phonon bands (over 1% above their top, or in a gap and 2.5% clear of them), and has at least 30% of its kinetic energy on the light atoms and their neighbours. The defect's other atoms may have modes of their own, which are given apart, and only where they were calculated and lie over 2% above the bands. The point group is that of the atoms within about 3 Å of the defect, to 0.05 Å. Modes that it makes degenerate are given as one, at their mean, since the cell's shape and its k-points can split them, and can lower the point group too. Wavenumbers are harmonic unless they're called anharmonic, and are for each element's commonest isotope. Whether a mode shows in infrared absorption or Raman scattering isn't calculated. A light atom's force constants and own wavenumbers are with every other atom held, along its three principal axes, and aren't lines of a spectrum. Its quartiles are those of the wavenumbers among which its kinetic energy along that axis is shared once all atoms move. Inside the host's bands these are rough, since they rest mostly on the perfect crystal's force constants, and are no sharp lines. A small v is a vacancy.", "structure_in_r²SCAN": {"shape": "One C lies 0.92 Å from a 6-fold site of Al, with 3 O at 1.29 to 1.30 Å. One La lies 0.54 Å from a 6-fold site of Al, with 11 O at 2.11 to 3.04 Å. Those two atoms are 3.23 Å apart.", "point_group": "C1", "atoms_Å": {"C#1": "0.000 0.000 0.000", "O#2": "0.637 1.116 0.046", "O#3": "0.664 -1.111 -0.035", "O#4": "-1.301 -0.003 0.044", "O#5": "-1.005 0.785 -2.316", "La#6": "-0.025 2.606 -1.902", "O#7": "-0.835 -1.312 -2.392"}, "largest_force_left_eV/Å": 0.005}, "electrons_in_r²SCAN": {"net_spin_μB": 1, "moments_in_the_atoms'_spheres_μB": {"O#5": 0.44, "La#6": 0.06, "O#7": 0.3}, "least_gap_within_one_spin_at_the_k_point_eV": 1.15, "energies_of_other_net_spins_above_it_unrelaxed_eV": {"3 μB": 5.05}}, "top_of_the_host's_phonon_bands_in_r²SCAN": "877 cm⁻¹, from the force constants of a perfect cell of 190 sites. Those lack the long-range field of the longest longitudinal optical waves, which may lie higher, or in a gap. Without that field a gap among the optical bands can also close, and a mode in it then isn't listed.", "local_modes": [{"r²SCAN_wavenumber_cm⁻¹": 1440, "degeneracy": 1, "lies": "64% above the host's phonon bands", "shares_of_its_kinetic_energy": {"C#1": 0.75, "O#2": 0.15, "O#3": 0.08}, "moves_for_a_longest_of_1": {"C#1": "-0.20 -0.98 -0.03", "O#2": "0.18 0.34 0.01", "O#3": "-0.08 0.26 0.01", "O#4": "0.05 0.08 0.00"}, "changes_of_bonds_with_those_moves": {"C#1–O#2": 1.33, "C#1–O#3": -1.01, "C#1–O#4": -0.24}, "direction_of_C#1's_move": "89° from the c axis", "isotopes_in_r²SCAN": [{"change": "¹³C in place of ¹²C at C#1", "wavenumber_cm⁻¹": 1398, "shift_cm⁻¹": -42.0}], "by_method_cm⁻¹": {"r²SCAN": 1440, "HSE06": 1487, "PBEsol": 1428, "RPBE": 1416}, "methods'_range_as_%_of_their_mean": 4.9}, {"r²SCAN_wavenumber_cm⁻¹": 1403, "degeneracy": 1, "lies": "60% above the host's phonon bands", "shares_of_its_kinetic_energy": {"C#1": 0.75, "O#4": 0.12, "O#3": 0.08, "O#2": 0.03}, "moves_for_a_longest_of_1": {"C#1": "0.98 -0.19 -0.03", "O#2": "-0.15 -0.09 0.00", "O#3": "-0.19 0.21 0.02", "O#4": "-0.34 0.03 0.01"}, "changes_of_bonds_with_those_moves": {"C#1–O#2": -0.47, "C#1–O#3": -0.95, "C#1–O#4": 1.32}, "direction_of_C#1's_move": "88° from the c axis", "isotopes_in_r²SCAN": [{"change": "¹³C in place of ¹²C at C#1", "wavenumber_cm⁻¹": 1363, "shift_cm⁻¹": -40.9}], "by_method_cm⁻¹": {"r²SCAN": 1403, "HSE06": 1451, "PBEsol": 1393, "RPBE": 1379}, "methods'_range_as_%_of_their_mean": 5.1}, {"r²SCAN_wavenumber_cm⁻¹": 1061, "degeneracy": 1, "lies": "21% above the host's phonon bands", "motion": "It's mostly a motion of other atoms, with under a tenth of its kinetic energy on C#1.", "shares_of_its_kinetic_energy": {"O#3": 0.34, "O#4": 0.33, "O#2": 0.32}, "moves_for_a_longest_of_1": {"C#1": "0.11 0.05 -0.05", "O#2": "0.47 0.85 0.04", "O#3": "0.43 -0.90 0.00", "O#4": "-0.99 -0.01 0.06"}, "changes_of_bonds_with_those_moves": {"C#1–O#2": 0.87, "C#1–O#3": 0.98, "C#1–O#4": 1.1}, "by_method_cm⁻¹": {"r²SCAN": 1061, "HSE06": 1090, "PBEsol": 1046, "RPBE": 1041}, "methods'_range_as_%_of_their_mean": 4.7}], "light_atoms_in_r²SCAN": [{"atom": "C#1", "neighbours_Å": {"O#2": 1.286, "O#3": 1.295, "O#4": 1.301}, "principal_axes": [{"axis": "0.19 0.98 0.02", "force_constant_eV/Å²": 70.6, "own_wavenumber_cm⁻¹": 1265, "quartiles_cm⁻¹": [870, 1440, 1440]}, {"axis": "-0.98 0.19 0.03", "force_constant_eV/Å²": 67.2, "own_wavenumber_cm⁻¹": 1234, "quartiles_cm⁻¹": [870, 1400, 1400]}, {"axis": "-0.02 0.03 -1.00", "force_constant_eV/Å²": 23.3, "own_wavenumber_cm⁻¹": 727, "quartiles_cm⁻¹": [610, 820, 830]}]}], "bonds_by_method_Å": {"mean from C#1 to O#2, O#3 and O#4": {"r²SCAN": 1.294, "HSE06": 1.288, "PBEsol": 1.298, "RPBE": 1.302}}, "host_crystal": {"primitive_cell_Å": ["-4.7596 0.0000 0.0000", "2.3798 -4.1219 0.0000", "-2.3798 1.3740 4.3321"], "supercell_matrices": {"80 sites": [[-2, -2, 0], [-2, 0, 0], [0, 0, -2]]}}, "run_times": ["r²SCAN relaxation, force constants and local modes, in VASP, in the small cell (80 atoms): 4,074 s on 16 vCPUs (AMD EPYC).", "HSE06 relaxation and displacements, in VASP, in the small cell, begun again by direct minimisation as density mixing had failed (80 atoms): 22,320 s on 32 vCPUs (AMD EPYC).", "PBEsol relaxation and displacements, in VASP, in the small cell (80 atoms): 1,168 s on 16 vCPUs (AMD EPYC).", "RPBE relaxation and displacements, in VASP, in the small cell (80 atoms): 981 s on 16 vCPUs (AMD EPYC).", "r²SCAN single point at another spin, in VASP, in the small cell (80 atoms): 186 s on 16 vCPUs (Intel Xeon)."]}